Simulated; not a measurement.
{"material": "P-3m1 Ge₂As₂Te₅(0001) on P4₃2₁2 Y₂Ge₂O₇(100)", "family": "junctions of semiconductors and insulators", "design": {"substrate": "Y2Ge2O7", "film": "Ge2As2Te5", "fit": 1}, "method": "One abrupt interface between two stoichiometric slabs in vacuum, at 0 K, with the film strained to the substrate. Indices are on the axes of each space group's standard setting. Each crystal was relaxed beforehand in r²SCAN+rVV10 in VASP. The learned potential PET-MAD ranked its faces and endings, and with D3 chose the arrangement, and but for magnetic metals and some other magnets set the film's thinning and inner displacements and each slab's far face, which DFT holds as they are. r²SCAN+rVV10 in our DFT code (PAW, 480 eV, dipole correction) relaxed up to 6 Å on each side of the interface, and the same atoms of each slab alone, for up to three pairs of endings. The values are those of the pair with the highest work of separation less the cost of its two cuts, which is the potential's less what the bare slabs gain in DFT. Band edges are those of the unstrained bulk crystals in HSE06, plus any spin–orbit shift from r²SCAN in VASP, lined up by the atoms' potentials in each slab's middle, and followed to the interface along any field there.", "check_against_measurements": {"summary": "The valence offsets were compared with published measurements on 103 pairs, whatever face was measured, and the conduction offsets on 40, many of them derived from measured gaps. They were 0.91 and 0.93 eV off (root mean square). Half of the valence offsets were within 0.38 eV, but 19 missed by over 1 eV, and the worst by 3.9 eV. Sorted afterwards, those with a face that is said to be made neutral by a partly filled plane, or with a warning of a field, did no better than predicting no change, and those with a gap of over 6 eV were about 1.2 eV off. The work and the dipole are unchecked. About a fifth of the library was added after this comparison: most of its magnets, ordered alloys and semimetals, every crystal of over 24 atoms, and those with Pr, Nd or a noble gas.", "properties": {"valence offset": {"bar": "missed, with a mean error in a change of 0.92 eV, against a bar of 0.35 and 1.76 for predicting no change", "least_change_taken_as_resolved": "0.95 eV"}, "conduction offset": {"bar": "missed, with a mean error in a change of 0.70 eV, against a bar of 0.35 and 1.42 for predicting no change", "least_change_taken_as_resolved": "0.95 eV"}}}, "warnings": ["Spin–orbit coupling may close or invert Ge₂As₂Te₅'s gap, which these edges don't allow for, so they may be out by a few tenths of an eV.", "Only those faces of Y₂Ge₂O₇ that have small cells were tried, so it may have one of lower energy.", "Nothing tests how far the two crystals would react in time, or whether this interface could be grown. Other faces, endings or oxygen contents can give very different values."], "caution": "Some of these results are doubtful; see the notes after them.", "substrate": {"formula": "Y2Ge2O7", "space_group": "P4_32_12", "lattice_lengths_A": [6.799, 6.799, 12.379], "face": "(100)", "cells_in_the_ending": 1, "outer_planes_before_relaxing": "O₂, O at 1.0 Å, Y₂GeO at 1.3 Å, GeO₂ at 1.8 Å (the cut goes through a plane of Y₂GeO₄, and leaves it partly filled, with O₂)", "on_the_relaxed_bare_face": "each element's outermost atom lies at a depth of 0.0 Å for O, 0.8 Å for Ge and 0.9 Å for Y", "hse06_gap_eV": 5.83, "r2scan_rvv10_gap_without_spin_orbit_coupling_eV": 4.65, "spin_orbit_coupling_included": true, "bare_ionisation_energy_eV": 9.44, "bare_electron_affinity_eV": 3.6}, "film": {"formula": "Ge2As2Te5", "space_group": "P-3m1", "lattice_lengths_A": [4.111, 4.111, 16.885], "face": "(0001)", "cells_in_the_ending": 1, "outer_planes_before_relaxing": "Te, As at 1.5 Å", "on_the_relaxed_bare_face": "each element's outermost atom lies at a depth of 0.0 Å for Te, 1.6 Å for As and 5.2 Å for Ge", "note": "The lattice lengths are the unstrained crystal's, and the bare levels the strained film's.", "hse06_gap_eV": 0.45, "r2scan_rvv10_gap_without_spin_orbit_coupling_eV": 0.33, "spin_orbit_coupling_included": true, "bare_ionisation_energy_eV": 4.63, "bare_electron_affinity_eV": 4.17}, "fit": "6 cells of Ge₂As₂Te₅(0001) on 1 of Y₂Ge₂O₇(100), with [1-100] along [010], in 84.2 Å² and 240 atoms; the film is strained by +0.4% and −4.5% in the plane and +2.4% along its normal", "values": {"valence_offset_eV": 4.33, "conduction_offset_eV": -1.04, "work_of_separation_J_per_m2": 0.47, "shortest_distance_across_A": 2.82, "interface_dipole_eV": -0.48, "alignment": "straddling (type I), with the lower conduction edge in Ge₂As₂Te₅ and the higher valence edge in Ge₂As₂Te₅"}, "standard_errors": {}, "definitions": {"valence_offset_eV": "The film's valence edge less the substrate's.", "conduction_offset_eV": "The film's conduction edge less the substrate's.", "work_of_separation_J_per_m2": "The energy to part the interface into two relaxed slabs, with the film still strained.", "shortest_distance_across_A": "The shortest distance between an atom of the substrate and one of the film.", "interface_dipole_eV": "How far joining raises the film's levels against the substrate's, from where a common vacuum level puts them."}, "search": ["the learned potential PET-MAD, with D3's dispersion, relaxed 32 placings, and has a work of separation of 0.50 J/m² for this one", "Y₂Ge₂O₇ ends, before relaxing and in one cell of its face, in O₂, O at 1.0 Å, Y₂GeO at 1.3 Å, GeO₂ at 1.8 Å (the cut goes through a plane of Y₂GeO₄, and leaves it partly filled, with O₂)", "Ge₂As₂Te₅ ends, before relaxing and in one cell of its face, in Te, As at 1.5 Å"], "other_endings": [], "bonding": "shortest distance across 2.82 Å (Te–O, the film's atom first); contacts within 1.17 times their covalent radii and 0.7 Å of both atoms' shortest: Te–Y 2.4 per nm² at 3.26–3.29 Å", "structure": {"cell_A": [[6.799, 0.0, 0.0], [0.0, 12.379, 0.0], [0.0, 0.0, 69.12]], "symbols": "O O O Ge Y O Y Ge O O O O O O Ge Y O Y Ge O O O O O O Ge Y O Y Ge O O O O O O Ge Y O Y Ge O O O O O O Ge Y O Y Ge O O O O O O Ge Y O Y Ge O O O O O O Ge Y O Y Ge O O O O O O Ge Y O Y Ge O O O O O O Ge Y O Y Ge O O O O O O Ge Y O Y Ge O O O O O O Ge Y O Y Ge O O O O O O Ge Y O Y Ge O O O Te As Te Ge Te Ge Te As Te Te As Te Ge Te Ge Te As Te Te As Te Ge Te Ge Te As Te Te As Te Ge Te Ge Te As Te Te As Te Ge Te Ge Te As Te Te As Te Ge Te Ge Te As Te Te As Te Ge Te Ge Te As Te Te As Te Ge Te Ge Te As Te Te As Te Ge Te Ge Te As Te Te As Te Ge Te Ge Te As Te Te As Te Ge Te Ge Te As Te Te As Te Ge Te Ge Te As Te", "substrate_atoms": 132, "positions_from_the_learned_potential_A": [[4.09, 4.24, 7.33], [2.82, 0.35, 7.52], [1.65, 2.84, 8.57], [2.63, 4.26, 8.28], [5.72, 5.0, 8.55], [1.22, 5.36, 8.02], [1.79, 6.93, 9.48], [2.46, 1.24, 8.86], [3.62, 7.75, 8.97], [6.21, 6.94, 9.41], [2.72, 10.57, 9.48], [3.44, 5.03, 9.73], [1.2, 0.71, 10.13], [3.7, 1.74, 10.07], [4.83, 7.75, 10.18], [5.86, 1.57, 10.52], [5.51, 11.83, 10.27], [0.82, 10.84, 10.53], [4.06, 10.84, 10.5], [6.21, 4.0, 10.53], [1.14, 8.63, 10.82], [5.12, 9.38, 10.8], [1.32, 6.15, 11.64], [4.41, 6.82, 11.66], [3.15, 11.5, 11.92], [0.57, 4.5, 11.86], [4.11, 4.57, 11.87], [2.06, 3.62, 11.98], [2.44, 1.35, 12.06], [1.04, 7.81, 12.33], [0.23, 1.57, 12.45], [4.52, 2.22, 12.52], [0.52, 10.81, 12.72], [6.2, 4.62, 13.11], [2.3, 8.4, 13.39], [6.59, 7.75, 13.49], [5.76, 1.62, 13.64], [4.4, 7.61, 13.81], [4.65, 9.84, 13.93], [2.55, 10.7, 13.96], [6.12, 10.76, 14.0], [3.83, 5.31, 14.06], [2.43, 0.55, 14.21], [5.46, 0.0, 14.31], [2.06, 3.09, 15.02], [5.83, 2.54, 15.11], [0.43, 10.16, 15.26], [2.72, 4.71, 15.32], [5.95, 4.77, 15.36], [1.25, 5.64, 15.39], [1.0, 7.87, 15.52], [2.36, 1.48, 15.68], [3.19, 7.72, 15.84], [5.7, 7.07, 15.93], [2.87, 10.85, 16.15], [3.93, 4.66, 16.58], [1.1, 0.88, 16.79], [3.61, 1.53, 16.89], [4.44, 7.67, 17.04], [5.8, 1.68, 17.21], [5.55, 11.83, 17.33], [0.85, 10.96, 17.36], [4.08, 10.9, 17.4], [6.37, 3.98, 17.46], [0.97, 8.73, 17.61], [4.74, 9.28, 17.71], [1.34, 6.19, 18.42], [4.37, 6.74, 18.51], [2.97, 11.5, 18.66], [0.68, 4.57, 18.72], [4.24, 4.51, 18.76], [2.15, 3.65, 18.79], [2.4, 1.42, 18.92], [1.04, 7.81, 19.08], [0.21, 1.56, 19.23], [4.5, 2.21, 19.33], [0.53, 10.82, 19.55], [6.27, 4.63, 19.98], [2.3, 8.4, 20.19], [6.59, 7.75, 20.29], [5.76, 1.62, 20.44], [4.4, 7.61, 20.61], [4.65, 9.84, 20.73], [2.55, 10.7, 20.76], [6.12, 10.76, 20.8], [3.83, 5.31, 20.86], [2.43, 0.55, 21.01], [5.46, 0.0, 21.1], [2.06, 3.09, 21.82], [5.83, 2.54, 21.91], [0.43, 10.16, 22.06], [2.72, 4.71, 22.12], [5.95, 4.77, 22.16], [1.25, 5.64, 22.19], [1.0, 7.87, 22.32], [2.36, 1.48, 22.48], [3.2, 7.73, 22.64], [5.71, 7.07, 22.78], [2.87, 10.92, 23.0], [3.91, 4.63, 23.38], [1.12, 0.92, 23.63], [3.6, 1.6, 23.7], [4.43, 7.7, 23.85], [5.81, 1.7, 24.05], [5.51, 11.86, 24.14], [0.81, 10.95, 24.14], [4.05, 10.93, 24.27], [6.37, 3.97, 24.35], [1.09, 8.72, 24.39], [4.72, 9.3, 24.56], [1.43, 6.16, 25.3], [4.34, 6.74, 25.31], [2.96, 11.57, 25.58], [0.55, 4.66, 25.71], [4.21, 4.51, 25.52], [2.04, 3.7, 25.9], [2.38, 1.5, 25.59], [1.2, 7.82, 25.88], [0.24, 1.48, 26.11], [4.48, 2.27, 26.13], [0.47, 10.75, 26.26], [6.01, 4.95, 26.78], [2.58, 8.41, 26.83], [6.71, 7.94, 26.98], [5.74, 1.66, 27.3], [4.7, 7.67, 27.28], [4.72, 9.82, 27.67], [2.45, 10.46, 27.5], [6.12, 10.89, 27.58], [5.15, 12.38, 27.59], [5.99, 2.49, 28.75], [0.61, 10.8, 28.76], [2.15, 8.79, 61.79], [1.06, 6.73, 60.18], [3.38, 6.72, 58.32], [2.31, 8.79, 56.58], [1.18, 6.72, 54.77], [3.45, 6.73, 52.96], [2.34, 8.79, 51.23], [1.21, 6.74, 49.32], [3.51, 6.72, 47.75], [2.26, 8.79, 44.5], [1.15, 6.73, 42.93], [3.43, 6.73, 41.02], [2.31, 8.79, 39.29], [1.18, 6.72, 37.48], [3.45, 6.73, 35.67], [2.4, 8.77, 34.03], [1.11, 6.66, 32.06], [3.64, 6.74, 30.3], [2.15, 0.53, 61.79], [1.06, 10.86, 60.18], [3.38, 10.85, 58.32], [2.31, 0.54, 56.58], [1.18, 10.85, 54.77], [3.45, 10.86, 52.96], [2.34, 0.54, 51.23], [1.21, 10.86, 49.32], [3.51, 10.85, 47.75], [2.26, 0.54, 44.5], [1.15, 10.85, 42.93], [3.43, 10.85, 41.02], [2.31, 0.54, 39.29], [1.18, 10.85, 37.48], [3.45, 10.86, 35.67], [2.37, 0.55, 33.95], [1.25, 10.93, 32.09], [3.55, 10.9, 30.57], [5.55, 10.85, 61.79], [4.46, 8.79, 60.18], [6.77, 8.79, 58.32], [5.71, 10.86, 56.58], [4.58, 8.79, 54.77], [0.05, 8.8, 52.96], [5.74, 10.85, 51.23], [4.61, 8.8, 49.32], [0.11, 8.79, 47.75], [5.66, 10.85, 44.5], [4.55, 8.79, 42.93], [0.03, 8.79, 41.02], [5.71, 10.86, 39.29], [4.58, 8.79, 37.48], [0.05, 8.8, 35.67], [5.74, 10.85, 33.93], [4.67, 8.75, 32.05], [0.2, 8.71, 30.55], [2.15, 4.66, 61.79], [1.06, 2.6, 60.18], [3.38, 2.6, 58.32], [2.31, 4.67, 56.58], [1.18, 2.6, 54.77], [3.45, 2.61, 52.96], [2.34, 4.66, 51.23], [1.21, 2.61, 49.32], [3.51, 2.6, 47.75], [2.26, 4.66, 44.5], [1.15, 2.6, 42.93], [3.43, 2.6, 41.02], [2.31, 4.67, 39.29], [1.18, 2.6, 37.48], [3.45, 2.61, 35.67], [2.41, 4.66, 34.03], [1.31, 2.64, 31.98], [3.55, 2.59, 30.41], [5.55, 2.6, 61.79], [4.46, 0.54, 60.18], [6.77, 0.53, 58.32], [5.71, 2.6, 56.58], [4.58, 0.54, 54.77], [0.05, 0.54, 52.96], [5.74, 2.6, 51.23], [4.61, 0.55, 49.32], [0.11, 0.54, 47.75], [5.66, 2.6, 44.5], [4.55, 0.54, 42.93], [0.03, 0.54, 41.02], [5.71, 2.6, 39.29], [4.58, 0.54, 37.48], [0.05, 0.54, 35.67], [5.74, 2.63, 33.93], [4.73, 0.63, 32.15], [0.25, 0.59, 30.53], [5.55, 6.72, 61.79], [4.46, 4.67, 60.18], [6.77, 4.66, 58.32], [5.71, 6.73, 56.58], [4.58, 4.66, 54.77], [0.05, 4.67, 52.96], [5.74, 6.73, 51.23], [4.61, 4.67, 49.32], [0.11, 4.66, 47.75], [5.66, 6.73, 44.5], [4.55, 4.67, 42.93], [0.03, 4.66, 41.02], [5.71, 6.73, 39.29], [4.58, 4.66, 37.48], [0.05, 4.67, 35.67], [5.79, 6.71, 33.88], [4.69, 4.6, 31.96], [0.18, 4.68, 30.39]], "relaxed_positions_A": [[4.09, 4.24, 7.33], [2.82, 0.35, 7.52], [1.65, 2.84, 8.57], [2.63, 4.26, 8.28], [5.72, 5.0, 8.55], [1.22, 5.36, 8.02], [1.79, 6.93, 9.48], [2.46, 1.24, 8.86], [3.62, 7.75, 8.97], [6.21, 6.94, 9.41], [2.72, 10.57, 9.48], [3.44, 5.03, 9.73], [1.2, 0.71, 10.13], [3.7, 1.74, 10.07], [4.83, 7.75, 10.18], [5.86, 1.57, 10.52], [5.51, 11.83, 10.27], [0.82, 10.84, 10.53], [4.06, 10.84, 10.5], [6.21, 4.0, 10.53], [1.14, 8.63, 10.82], [5.12, 9.38, 10.8], [1.32, 6.15, 11.64], [4.41, 6.82, 11.66], [3.15, 11.5, 11.92], [0.57, 4.5, 11.86], [4.11, 4.57, 11.87], [2.06, 3.62, 11.98], [2.44, 1.35, 12.06], [1.04, 7.81, 12.33], [0.23, 1.57, 12.45], [4.52, 2.22, 12.52], [0.52, 10.81, 12.72], [6.2, 4.62, 13.11], [2.3, 8.4, 13.39], [6.59, 7.75, 13.49], [5.76, 1.62, 13.64], [4.4, 7.61, 13.81], [4.65, 9.84, 13.93], [2.55, 10.7, 13.96], [6.12, 10.76, 14.0], [3.83, 5.31, 14.06], [2.43, 0.55, 14.21], [5.46, 0.0, 14.31], [2.06, 3.09, 15.02], [5.83, 2.54, 15.11], [0.43, 10.16, 15.26], [2.72, 4.71, 15.32], [5.95, 4.77, 15.36], [1.25, 5.64, 15.39], [1.0, 7.87, 15.52], [2.36, 1.48, 15.68], [3.19, 7.72, 15.84], [5.7, 7.07, 15.93], [2.87, 10.85, 16.15], [3.93, 4.66, 16.58], [1.1, 0.88, 16.79], [3.61, 1.53, 16.89], [4.44, 7.67, 17.04], [5.8, 1.68, 17.21], [5.55, 11.83, 17.33], [0.85, 10.96, 17.36], [4.08, 10.9, 17.4], [6.37, 3.98, 17.46], [0.97, 8.73, 17.61], [4.74, 9.28, 17.71], [1.34, 6.19, 18.42], [4.37, 6.74, 18.51], [2.97, 11.5, 18.66], [0.68, 4.57, 18.72], [4.24, 4.51, 18.76], [2.15, 3.65, 18.79], [2.4, 1.42, 18.92], [1.04, 7.81, 19.08], [0.21, 1.56, 19.23], [4.5, 2.21, 19.33], [0.53, 10.82, 19.55], [6.27, 4.63, 19.98], [2.3, 8.4, 20.19], [6.59, 7.75, 20.29], [5.76, 1.62, 20.44], [4.4, 7.61, 20.61], [4.65, 9.84, 20.73], [2.55, 10.7, 20.76], [6.12, 10.76, 20.8], [3.83, 5.31, 20.86], [2.43, 0.55, 21.01], [5.46, 0.0, 21.1], [2.06, 3.09, 21.82], [5.83, 2.54, 21.91], [0.43, 10.16, 22.06], [2.72, 4.71, 22.12], [5.95, 4.77, 22.16], [1.25, 5.64, 22.19], [1.0, 7.87, 22.32], [2.36, 1.48, 22.48], [3.2, 7.72, 22.62], [5.7, 7.08, 22.75], [2.88, 10.91, 22.98], [3.92, 4.62, 23.38], [1.11, 0.92, 23.62], [3.6, 1.59, 23.69], [4.43, 7.7, 23.84], [5.81, 1.7, 24.06], [5.51, 11.86, 24.12], [0.81, 10.95, 24.15], [4.05, 10.93, 24.26], [6.4, 3.98, 24.3], [1.1, 8.73, 24.37], [4.74, 9.31, 24.52], [1.45, 6.16, 25.26], [4.36, 6.74, 25.29], [2.94, 11.54, 25.54], [0.57, 4.66, 25.67], [4.21, 4.52, 25.52], [2.05, 3.69, 25.86], [2.39, 1.49, 25.6], [1.22, 7.81, 25.86], [0.25, 1.49, 26.09], [4.5, 2.28, 26.08], [0.46, 10.75, 26.25], [6.03, 4.91, 26.74], [2.6, 8.41, 26.79], [6.73, 7.93, 26.96], [5.74, 1.68, 27.28], [4.73, 7.68, 27.29], [4.71, 9.82, 27.65], [2.43, 10.45, 27.51], [6.11, 10.9, 27.58], [5.13, 12.39, 27.53], [5.94, 2.52, 28.73], [0.6, 10.81, 28.75], [2.11, 8.79, 61.81], [1.03, 6.73, 60.21], [3.34, 6.72, 58.35], [2.28, 8.79, 56.61], [1.15, 6.72, 54.8], [3.41, 6.73, 52.99], [2.3, 8.79, 51.25], [1.18, 6.74, 49.35], [3.47, 6.72, 47.77], [2.22, 8.79, 44.52], [1.11, 6.73, 42.95], [3.39, 6.73, 41.05], [2.28, 8.79, 39.31], [1.15, 6.72, 37.5], [3.41, 6.73, 35.69], [2.33, 8.77, 34.03], [1.06, 6.67, 32.07], [3.58, 6.68, 30.21], [2.11, 0.53, 61.81], [1.03, 10.86, 60.21], [3.34, 10.85, 58.35], [2.28, 0.54, 56.61], [1.15, 10.85, 54.8], [3.41, 10.86, 52.99], [2.3, 0.54, 51.25], [1.18, 10.86, 49.35], [3.47, 10.85, 47.77], [2.22, 0.54, 44.52], [1.11, 10.85, 42.95], [3.39, 10.85, 41.05], [2.28, 0.54, 39.31], [1.15, 10.85, 37.5], [3.41, 10.86, 35.69], [2.33, 0.54, 33.95], [1.29, 10.98, 32.1], [3.54, 10.9, 30.54], [5.51, 10.85, 61.81], [4.43, 8.79, 60.21], [6.74, 8.79, 58.35], [5.68, 10.86, 56.61], [4.55, 8.79, 54.8], [0.01, 8.8, 52.99], [5.7, 10.85, 51.25], [4.57, 8.8, 49.35], [0.08, 8.79, 47.77], [5.62, 10.85, 44.52], [4.51, 8.79, 42.95], [-0.01, 8.79, 41.05], [5.68, 10.86, 39.31], [4.55, 8.79, 37.5], [0.01, 8.8, 35.69], [5.71, 10.83, 33.9], [4.68, 8.79, 32.05], [0.17, 8.7, 30.57], [2.11, 4.66, 61.81], [1.03, 2.6, 60.21], [3.34, 2.6, 58.35], [2.28, 4.67, 56.61], [1.15, 2.6, 54.8], [3.41, 2.61, 52.99], [2.3, 4.66, 51.25], [1.18, 2.61, 49.35], [3.47, 2.6, 47.77], [2.22, 4.66, 44.52], [1.11, 2.6, 42.95], [3.39, 2.6, 41.05], [2.28, 4.67, 39.31], [1.15, 2.6, 37.5], [3.41, 2.61, 35.69], [2.35, 4.66, 34.06], [1.33, 2.66, 31.97], [3.54, 2.57, 30.35], [5.51, 2.6, 61.81], [4.43, 0.54, 60.21], [6.74, 0.53, 58.35], [5.68, 2.6, 56.61], [4.55, 0.54, 54.8], [0.01, 0.54, 52.99], [5.7, 2.6, 51.25], [4.57, 0.55, 49.35], [0.08, 0.54, 47.77], [5.62, 2.6, 44.52], [4.51, 0.54, 42.95], [-0.01, 0.54, 41.05], [5.68, 2.6, 39.31], [4.55, 0.54, 37.5], [0.01, 0.54, 35.69], [5.72, 2.62, 33.91], [4.74, 0.68, 32.12], [0.24, 0.62, 30.55], [5.51, 6.72, 61.81], [4.43, 4.67, 60.21], [6.74, 4.66, 58.35], [5.68, 6.73, 56.61], [4.55, 4.66, 54.8], [0.01, 4.67, 52.99], [5.7, 6.73, 51.25], [4.57, 4.67, 49.35], [0.08, 4.66, 47.77], [5.62, 6.73, 44.52], [4.51, 4.67, 42.95], [-0.01, 4.66, 41.05], [5.68, 6.73, 39.31], [4.55, 4.66, 37.5], [0.01, 4.67, 35.69], [5.74, 6.7, 33.82], [4.66, 4.67, 31.79], [0.18, 4.67, 30.39]], "largest_force_eV_per_A": 0.037}, "notes_on_the_results": {"warnings": ["Alone, the slab of Y₂Ge₂O₇ has states deep in its gap, as a face that isn't fully reconstructed does. Its bare levels, the dipole and the work may therefore be far from a real surface's, and so may the line-up where the crystals hardly bond.", "Alone, the slab of Y₂Ge₂O₇ has rearranged, moving an atom of Y by 1.5 Å. Its bare levels are that slab's, and the work is measured against it."]}, "run_times": ["structure search with the learned potential PET-MAD and D3 (240 atoms): 624 s on 16 vCPUs (AMD EPYC).", "r²SCAN+rVV10 potentials and edges of a bulk crystal in our DFT code, 2 runs (9 to 44 atoms): 10 to 14 s each on 16 vCPUs (AMD EPYC, Intel Xeon).", "HSE06 band edges of a bulk crystal in our DFT code (44 atoms): 17 s on 60 vCPUs (AMD EPYC).", "HSE06 band edges of a bulk crystal in our DFT code (9 atoms): 16 s on 16 vCPUs (Intel Xeon).", "r²SCAN+rVV10 relaxation of a slab in our DFT code (240 atoms): 1,488 s on 60 vCPUs (Intel Xeon).", "r²SCAN+rVV10 single point of a slab in our DFT code (240 atoms): 317 s on 60 vCPUs (Intel Xeon).", "r²SCAN+rVV10 relaxation of a slab in our DFT code, 2 runs (108 to 132 atoms): 243 to 573 s each on 16 vCPUs (AMD EPYC, Intel Xeon).", "r²SCAN+rVV10 single point of a slab in our DFT code, 2 runs (108 to 132 atoms): 81 to 120 s each on 16 vCPUs (AMD EPYC)."]}